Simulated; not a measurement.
{"formula": "Y3Ag4Zn2", "space_group": "Amm2", "property": "plasma frequency and Fermi velocity", "method": {"name": "r²SCAN", "program": "The DFT code and BoltzTraP2 26.3.1", "known_error": "In our tests on 28 metals, its plasma frequencies missed the measured ones by 13% in the median and were mostly too high, most of all in the magnets Fe and FeSn, at 1.7 and 2.6 times the measured."}, "notes": ["BoltzTraP2 interpolated the bands from 1276 irreducible k-points. The sums over the Fermi surface are at 300 K, without spin–orbit coupling. The plasma frequency is Drude's, unscreened. All electrons are taken to have one mean free path λ, which isn't calculated. Correlations that make electrons heavier are left out."], "values": {"plasma_frequency_eV": 4.2, "rms_fermi_velocity_1e5_m_per_s": 4.65, "resistivity_times_mean_free_path_1e-16_ohm_m2": 14.0, "lowest_plasma_frequency_eV": 3.47, "highest_plasma_frequency_eV": 5.14, "resistivity_times_mean_free_path_along_best_axis_1e-16_ohm_m2": 8.81, "resistivity_times_mean_free_path_along_worst_axis_1e-16_ohm_m2": 21.8}, "structure": {"cell": {"a": 3.921, "b": 12.844, "c": 7.569}, "sites": [["Y", "2a", 0, 0, 0], ["Y", "4d", 0, 0.2008, 0.3884], ["Ag", "2a", 0, 0, 0.608], ["Ag", "2b", 0.5, 0, 0.3371], ["Ag", "4e", 0.5, 0.1704, 0.0879], ["Zn", "4e", 0.5, 0.1271, 0.7224]], "relaxed_in": "r²SCAN", "starting_structure": "a guess, made by putting other elements into another crystal's structure, and relaxing or resizing it with learned potentials"}, "ground_state": {"method": "r²SCAN", "program": "dft", "energy_above_hull_meV_per_atom": 52, "magnetic_order": "none"}, "notes_on_the_results": {"notes": ["The plasma frequency is 5.14 eV along a, 3.79 along c and 3.47 along b, with a root mean square of 4.20. On their own k-mesh, these sums have 0.66 states per eV and atom at the Fermi level.", "The resistivity times λ is 8.81 × 10⁻¹⁶ Ω m² along a, 18.2 along c and 21.8 along b, with a harmonic mean of 14.0."]}, "run_times": {"this_property": ["r²SCAN single point with band energies (9 atoms, 210 k-points, bands at 81 k-points): 38 s on 4 vCPUs (AMD EPYC).", "r²SCAN single point with band energies, 6 runs (9 atoms, 210 k-points): from 15 s (bands at 195 k-points) to 49 s (bands at 1,276 k-points) on 16 vCPUs (AMD EPYC), summing to 2.9 min.", "BoltzTraP2, band interpolation and Boltzmann transport, 4 runs (9 atoms, 6 bands): from 5 s (81 irreducible k-points) to 10 s (1,276 irreducible k-points) on 4 vCPUs (AMD EPYC), summing to 27 s.", "Together these used 50 vCPU-minutes."]}}